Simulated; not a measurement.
{"material": "Pnma GeS(100) on Pnma MgB₄(100)", "family": "junctions of semiconductors and insulators", "design": {"substrate": "MgB4", "film": "GeS", "fit": 1}, "method": "One abrupt interface between two stoichiometric slabs in vacuum, at 0 K, with the film strained to the substrate. Indices are on the axes of each space group's standard setting. Each crystal was relaxed beforehand in r²SCAN+rVV10 in VASP. The learned potential PET-MAD ranked its faces and endings, and with D3 chose the arrangement, and but for magnetic metals and some other magnets set the film's thinning and inner displacements and each slab's far face, which DFT holds as they are. r²SCAN+rVV10 in our DFT code (PAW, 480 eV, dipole correction) relaxed up to 6 Å on each side of the interface, and the same atoms of each slab alone, for up to three pairs of endings. The values are those of the pair with the highest work of separation less the cost of its two cuts, which is the potential's less what the bare slabs gain in DFT. Band edges are those of the unstrained bulk crystals in HSE06, plus any spin–orbit shift, lined up by the atoms' potentials in each slab's middle, and followed to the interface along any field there. The spin–orbit shifts of GeS are from r²SCAN in VASP. A bare slab's levels follow its field only until a band edge reaches the Fermi level, but the dipole follows it all the way, as the joined cell's levels do.", "check_against_measurements": {"summary": "The valence offsets were compared with published measurements on 103 pairs, whatever face was measured, and the conduction offsets on 40, many of them derived from measured gaps. They were 0.91 and 0.93 eV off (root mean square). Half of the valence offsets were within 0.38 eV, but 19 missed by over 1 eV, and the worst by 3.9 eV. Sorted afterwards, those with a face that is said to be made neutral by a partly filled plane, or with a warning of a field, did no better than predicting no change, and those with a gap of over 6 eV were about 1.2 eV off. The work and the dipole are unchecked. About a fifth of the library was added after this comparison: most of its magnets, ordered alloys and semimetals, every crystal of over 24 atoms, and those with Pr, Nd or a noble gas.", "properties": {"valence offset": {"bar": "missed, with a mean error in a change of 0.92 eV, against a bar of 0.35 and 1.76 for predicting no change", "least_change_taken_as_resolved": "0.95 eV"}, "conduction offset": {"bar": "missed, with a mean error in a change of 0.70 eV, against a bar of 0.35 and 1.42 for predicting no change", "least_change_taken_as_resolved": "0.95 eV"}}}, "warnings": ["Nothing tests how far the two crystals would react in time, or whether this interface could be grown. Other faces, endings or oxygen contents can give very different values."], "caution": "Some of these results are doubtful; see the notes after them.", "substrate": {"formula": "MgB4", "space_group": "Pnma", "lattice_lengths_A": [5.467, 4.377, 7.393], "face": "(100)", "cells_in_the_ending": 1, "outer_planes_before_relaxing": "MgB, B₂ at 0.5 Å, B at 1.0 Å, B at 1.3 Å", "on_the_relaxed_bare_face": "each element's outermost atom lies at a depth of 0.0 Å for B and 0.0 Å for Mg", "hse06_gap_eV": 0.66, "r2scan_rvv10_gap_without_spin_orbit_coupling_eV": 0.44, "spin_orbit_coupling_included": false, "bare_ionisation_energy_eV": null, "bare_electron_affinity_eV": null}, "film": {"formula": "GeS", "space_group": "Pnma", "lattice_lengths_A": [10.519, 3.602, 4.409], "face": "(100)", "cells_in_the_ending": 1, "outer_planes_before_relaxing": "GeS, GeS at 2.5 Å", "on_the_relaxed_bare_face": "each element's outermost atom lies at a depth of 0.0 Å for Ge and 0.3 Å for S", "note": "The lattice lengths are the unstrained crystal's, and the bare levels the strained film's.", "hse06_gap_eV": 1.69, "r2scan_rvv10_gap_without_spin_orbit_coupling_eV": 1.3, "spin_orbit_coupling_included": true, "bare_ionisation_energy_eV": 5.16, "bare_electron_affinity_eV": 3.48}, "fit": "2 cells of GeS(100) on 1 of MgB₄(100), with [001] along [010], in 32.4 Å² and 120 atoms; the film is strained by +2.6% and −0.7% in the plane and −0.3% along its normal", "values": {"valence_offset_eV": -1.29, "conduction_offset_eV": -0.26, "work_of_separation_J_per_m2": 0.61, "shortest_distance_across_A": 2.26, "interface_dipole_eV": 0.92, "alignment": "staggered (type II), with the lower conduction edge in GeS and the higher valence edge in MgB₄"}, "standard_errors": {}, "definitions": {"valence_offset_eV": "The film's valence edge less the substrate's.", "conduction_offset_eV": "The film's conduction edge less the substrate's.", "work_of_separation_J_per_m2": "The energy to part the interface into two relaxed slabs, with the film still strained.", "shortest_distance_across_A": "The shortest distance between an atom of the substrate and one of the film.", "interface_dipole_eV": "How far joining raises the film's levels against the substrate's, from where a common vacuum level puts them."}, "search": ["the learned potential PET-MAD, with D3's dispersion, relaxed 32 placings, and has a work of separation of 0.68 J/m² for this one", "MgB₄ ends, before relaxing and in one cell of its face, in MgB, B₂ at 0.5 Å, B at 1.0 Å, B at 1.3 Å", "GeS ends, before relaxing and in one cell of its face, in GeS, GeS at 2.5 Å"], "other_endings": [], "bonding": "shortest distance across 2.26 Å (Ge–B, the film's atom first); contacts within 1.17 times their covalent radii and 0.7 Å of both atoms' shortest: Ge–B 3.1 per nm² at 2.26 Å, S–Mg 3.1 per nm² at 2.55 Å, Ge–Mg 3.1 per nm² at 2.95 Å", "structure": {"cell_A": [[4.377, 0.0, 0.0], [0.0, 7.393, 0.0], [0.0, 0.0, 60.48]], "symbols": "Mg B B B B B B B B Mg Mg B B B B B B B B Mg Mg B B B B B B B B Mg Mg B B B B B B B B Mg Mg B B B B B B B B Mg Mg B B B B B B B B Mg Mg B B B B B B B B Mg Mg B B B B B B B B Mg Ge S S Ge Ge S S Ge Ge S S Ge Ge S S Ge Ge S S Ge Ge S S Ge Ge S S Ge Ge S S Ge Ge S S Ge Ge S S Ge", "substrate_atoms": 80, "positions_from_the_learned_potential_A": [[1.1, 6.39, 7.08], [1.09, 2.84, 7.08], [0.28, 4.25, 7.11], [1.9, 4.25, 7.11], [1.09, 1.24, 7.57], [3.28, 5.04, 7.54], [4.12, 0.55, 8.33], [2.45, 0.55, 8.33], [3.28, 6.38, 8.62], [3.28, 2.72, 8.3], [1.1, 4.65, 9.38], [1.09, 1.08, 9.4], [0.25, 6.91, 9.71], [1.93, 6.91, 9.7], [1.09, 2.53, 10.26], [3.28, 6.22, 10.48], [4.12, 3.22, 10.99], [2.45, 3.23, 10.99], [3.28, 4.79, 11.45], [3.28, 1.03, 11.49], [1.09, 6.37, 11.98], [1.09, 2.6, 12.02], [0.25, 4.16, 12.46], [1.93, 4.16, 12.46], [1.09, 1.13, 12.94], [3.28, 4.82, 13.26], [4.12, 0.46, 13.74], [2.44, 0.46, 13.74], [3.28, 6.3, 14.18], [3.28, 2.67, 14.22], [1.09, 4.72, 14.71], [1.09, 1.09, 14.75], [0.25, 6.93, 15.2], [1.93, 6.93, 15.2], [1.09, 2.57, 15.67], [3.28, 6.27, 15.99], [4.12, 3.23, 16.47], [2.44, 3.23, 16.47], [3.28, 4.79, 16.92], [3.28, 1.03, 16.96], [1.09, 6.37, 17.44], [1.09, 2.6, 17.49], [0.25, 4.16, 17.93], [1.93, 4.16, 17.93], [1.09, 1.13, 18.41], [3.28, 4.82, 18.73], [4.12, 0.46, 19.2], [2.44, 0.46, 19.2], [3.28, 6.3, 19.65], [3.28, 2.67, 19.69], [1.09, 4.72, 20.18], [1.09, 1.09, 20.22], [0.25, 6.93, 20.66], [1.93, 6.93, 20.66], [1.09, 2.57, 21.14], [3.28, 6.27, 21.46], [4.12, 3.23, 21.94], [2.44, 3.23, 21.94], [3.28, 4.79, 22.38], [3.28, 1.03, 22.42], [1.1, 6.38, 22.98], [1.09, 2.62, 22.98], [0.26, 4.17, 23.42], [1.93, 4.17, 23.41], [1.1, 1.16, 23.91], [3.28, 4.85, 24.17], [4.13, 0.47, 24.68], [2.44, 0.48, 24.69], [3.29, 6.32, 25.06], [3.33, 2.68, 25.1], [1.18, 4.74, 25.87], [1.09, 1.06, 25.75], [0.26, 6.88, 26.11], [1.95, 6.93, 26.15], [1.11, 2.51, 26.73], [3.27, 6.22, 26.88], [4.12, 3.28, 27.29], [2.53, 3.21, 27.27], [3.25, 4.75, 27.78], [3.84, 0.93, 27.87], [3.37, 5.06, 53.4], [0.58, 3.22, 53.11], [2.78, 5.07, 51.07], [1.19, 3.22, 50.78], [0.18, 5.05, 48.08], [2.97, 3.21, 47.79], [0.78, 5.06, 45.73], [2.37, 3.21, 45.44], [3.47, 5.1, 42.84], [0.67, 3.25, 42.55], [2.86, 5.1, 40.49], [1.28, 3.25, 40.2], [0.18, 5.05, 37.6], [2.97, 3.21, 37.3], [0.78, 5.06, 35.24], [2.37, 3.21, 34.95], [3.61, 4.98, 32.28], [0.72, 3.22, 32.07], [3.0, 5.29, 29.73], [1.25, 3.38, 29.01], [3.37, 1.37, 53.4], [0.58, 6.91, 53.11], [2.78, 1.37, 51.07], [1.19, 6.92, 50.78], [0.18, 1.36, 48.08], [2.97, 6.91, 47.79], [0.78, 1.37, 45.73], [2.37, 6.91, 45.44], [3.47, 1.4, 42.84], [0.67, 6.94, 42.55], [2.86, 1.4, 40.49], [1.28, 6.95, 40.2], [0.18, 1.36, 37.6], [2.97, 6.91, 37.3], [0.78, 1.37, 35.24], [2.37, 6.91, 34.95], [3.62, 1.4, 32.38], [0.82, 6.88, 32.02], [2.84, 1.42, 30.04], [1.34, 7.01, 29.73]], "relaxed_positions_A": [[1.1, 6.39, 7.08], [1.09, 2.84, 7.08], [0.28, 4.25, 7.11], [1.9, 4.25, 7.11], [1.09, 1.24, 7.57], [3.28, 5.04, 7.54], [4.12, 0.55, 8.33], [2.45, 0.55, 8.33], [3.28, 6.38, 8.62], [3.28, 2.72, 8.3], [1.1, 4.65, 9.38], [1.09, 1.08, 9.4], [0.25, 6.91, 9.71], [1.93, 6.91, 9.7], [1.09, 2.53, 10.26], [3.28, 6.22, 10.48], [4.12, 3.22, 10.99], [2.45, 3.23, 10.99], [3.28, 4.79, 11.45], [3.28, 1.03, 11.49], [1.09, 6.37, 11.98], [1.09, 2.6, 12.02], [0.25, 4.16, 12.46], [1.93, 4.16, 12.46], [1.09, 1.13, 12.94], [3.28, 4.82, 13.26], [4.12, 0.46, 13.74], [2.44, 0.46, 13.74], [3.28, 6.3, 14.18], [3.28, 2.67, 14.22], [1.09, 4.72, 14.71], [1.09, 1.09, 14.75], [0.25, 6.93, 15.2], [1.93, 6.93, 15.2], [1.09, 2.57, 15.67], [3.28, 6.27, 15.99], [4.12, 3.23, 16.47], [2.44, 3.23, 16.47], [3.28, 4.79, 16.92], [3.28, 1.03, 16.96], [1.09, 6.37, 17.44], [1.09, 2.6, 17.49], [0.25, 4.16, 17.93], [1.93, 4.16, 17.93], [1.09, 1.13, 18.41], [3.28, 4.82, 18.73], [4.12, 0.46, 19.2], [2.44, 0.46, 19.2], [3.28, 6.3, 19.65], [3.28, 2.67, 19.69], [1.09, 4.72, 20.18], [1.09, 1.09, 20.22], [0.25, 6.93, 20.66], [1.93, 6.93, 20.66], [1.09, 2.57, 21.14], [3.28, 6.27, 21.46], [4.12, 3.23, 21.94], [2.44, 3.23, 21.94], [3.28, 4.79, 22.38], [3.28, 1.03, 22.42], [1.1, 6.35, 23.0], [1.1, 2.62, 22.96], [0.26, 4.16, 23.41], [1.93, 4.17, 23.41], [1.12, 1.17, 23.88], [3.29, 4.84, 24.17], [4.16, 0.47, 24.66], [2.47, 0.47, 24.66], [3.31, 6.32, 25.03], [3.34, 2.67, 25.06], [1.21, 4.74, 26.01], [1.13, 1.05, 25.71], [0.3, 6.88, 26.06], [1.97, 6.91, 26.08], [1.19, 2.38, 26.78], [3.32, 6.19, 26.83], [4.24, 3.18, 27.35], [2.59, 3.12, 27.34], [3.33, 4.58, 27.37], [3.61, 0.88, 27.86], [3.18, 5.39, 53.48], [0.4, 3.55, 53.19], [2.6, 5.4, 51.16], [1.01, 3.55, 50.87], [-0.0, 5.38, 48.17], [2.79, 3.54, 47.87], [0.6, 5.39, 45.81], [2.18, 3.54, 45.52], [3.28, 5.43, 42.92], [0.49, 3.58, 42.63], [2.68, 5.43, 40.57], [1.09, 3.58, 40.28], [-0.0, 5.38, 37.68], [2.79, 3.54, 37.39], [0.6, 5.39, 35.33], [2.18, 3.54, 35.04], [3.32, 5.32, 32.48], [0.47, 3.56, 32.01], [2.72, 5.51, 30.11], [1.4, 3.61, 29.2], [3.18, 1.7, 53.48], [0.4, 7.24, 53.19], [2.6, 1.7, 51.16], [1.01, 7.25, 50.87], [-0.0, 1.69, 48.17], [2.79, 7.24, 47.87], [0.6, 1.7, 45.81], [2.18, 7.24, 45.52], [3.28, 1.73, 42.92], [0.49, 7.27, 42.63], [2.68, 1.73, 40.57], [1.09, 7.28, 40.28], [-0.0, 1.69, 37.68], [2.79, 7.24, 37.39], [0.6, 1.7, 35.33], [2.18, 7.24, 35.04], [3.39, 1.78, 32.51], [0.52, 7.24, 32.17], [2.67, 1.65, 30.11], [1.09, 7.23, 29.9]], "largest_force_eV_per_A": 0.065}, "notes_on_the_results": {"warnings": ["Alone, the slab of MgB₄ has states deep in its gap, as a face that isn't fully reconstructed does. Its bare levels, the dipole and the work may therefore be far from a real surface's, and so may the line-up where the crystals hardly bond.", "Alone, the slab of MgB₄ has rearranged, moving an atom of Mg by 1.4 Å. Its bare levels are that slab's, and the work is measured against it."], "why_null": "Values of bare_ionisation_energy_eV and bare_electron_affinity_eV that aren't known to be sound are left out."}, "run_times": ["structure search with the learned potential PET-MAD and D3 (120 atoms): 167 s on 16 vCPUs (Intel Xeon).", "r²SCAN+rVV10 potentials and edges of a bulk crystal in our DFT code, 2 runs (8 to 20 atoms): 4 to 6 s each on 16 vCPUs (AMD EPYC, Intel Xeon).", "HSE06 band edges of a bulk crystal in our DFT code, 2 runs (8 to 20 atoms): 6 s each on 16 vCPUs (AMD EPYC).", "r²SCAN+rVV10 relaxation of a slab in our DFT code, 3 runs (40 to 120 atoms): 79 to 345 s each on 16 vCPUs (Intel Xeon).", "r²SCAN+rVV10 single point of a slab in our DFT code, 3 runs (40 to 120 atoms): 38 to 354 s each on 16 vCPUs (Intel Xeon).", "HSE06 band edges of MgB₄, at listed points and over the zone, in our DFT code (20 atoms): 13 s on 16 vCPUs (AMD EPYC).", "HSE06 band edges of GeS, at listed points and over the zone, in our DFT code (8 atoms): 12 s on 16 vCPUs (AMD EPYC)."]}